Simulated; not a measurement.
{"formula": "La8IrIn3", "space_group": "P6_3mc", "property": "plasma frequency and Fermi velocity", "method": {"name": "r²SCAN", "program": "The DFT code and BoltzTraP2 26.3.1", "known_error": "In our tests on 28 metals, its plasma frequencies missed the measured ones by 13% in the median and were mostly too high, most of all in the magnets Fe and FeSn, at 1.7 and 2.6 times the measured."}, "notes": ["BoltzTraP2 interpolated the bands from 190 irreducible k-points. The sums over the Fermi surface are at 300 K, without spin–orbit coupling. The plasma frequency is Drude's, unscreened. All electrons are taken to have one mean free path λ, which isn't calculated. Correlations that make electrons heavier are left out."], "values": {"plasma_frequency_eV": 0.88, "rms_fermi_velocity_1e5_m_per_s": 1.77, "resistivity_times_mean_free_path_1e-16_ohm_m2": 125, "lowest_plasma_frequency_eV": 0.84, "highest_plasma_frequency_eV": 0.97, "resistivity_times_mean_free_path_along_best_axis_1e-16_ohm_m2": 105, "resistivity_times_mean_free_path_along_worst_axis_1e-16_ohm_m2": 138}, "structure": {"cell": {"a": 11.052, "c": 7.275}, "sites": [["La", "2a", 0, 0, 0], ["La", "2b", "1/3", "2/3", 0.1207], ["La", "6c", 0.1761, 0.8239, 0.7801], ["La", "6c", 0.4647, 0.5353, 0.5111], ["Ir", "2b", "1/3", "2/3", 0.7179], ["In", "6c", 0.1641, 0.8359, 0.2551]], "relaxed_in": "r²SCAN", "starting_structure": "a guess, made by putting other elements into another crystal's structure, and relaxing or resizing it with learned potentials"}, "ground_state": {"method": "r²SCAN", "program": "dft", "energy_above_hull_meV_per_atom": 0, "magnetic_order": "none"}, "notes_on_the_results": {"notes": ["The plasma frequency is 0.84 eV in the ab plane and 0.97 along c, with a root mean square of 0.88. On their own k-mesh, these sums have 0.31 states per eV and atom at the Fermi level.", "The resistivity times λ is 138 × 10⁻¹⁶ Ω m² in the ab plane and 105 along c, with a harmonic mean of 125."]}, "run_times": {"this_property": ["r²SCAN single point with band energies, 7 runs (24 atoms, 96 k-points): from 49 s (bands at 20 k-points) to 9.9 min (bands at 320 k-points) on 16 vCPUs (Intel Xeon), summing to 28 min.", "BoltzTraP2, band interpolation and Boltzmann transport, 4 runs (24 atoms): from 2 s (14 bands, 20 irreducible k-points) to 3 s (16 bands, 190 irreducible k-points) on 4 vCPUs (Intel Xeon), summing to 10 s.", "Together these used 7.5 vCPU-hours."]}}